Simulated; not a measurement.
{"property": "nucleation of a metal on a surface: a small cluster, flat against heaped", "metal": "Sn", "atoms": 4, "substrate": "bare RuO₂(110)", "series": ["Sn clusters on bare RuO₂(110), by the number of atoms", "Clusters of 4 atoms on bare RuO₂(110), by the metal", "Clusters of 4 Sn atoms, by the substrate"], "slab": "The slab was cut from the bulk crystal, with 3 trilayers. The lowest is held at the bulk's places. Its cell has 108 atoms. This slab's lowest state is magnetic in r²SCAN+rVV10, and more weakly so in RPBE, which wasn't checked against a measurement.", "method": "Plane-wave PAW DFT, with a dipole correction, a 3×3 k-mesh and 0.15 eV of Gaussian smearing, from which the energies are extrapolated to none. PBEsol (cutoff 510 eV) chose the structures. r²SCAN+rVV10 (570 eV) and RPBE (510 eV) relaxed those again wherever they give a value, with no wider search. All are on r²SCAN+rVV10's lattice. In the DFT code each final energy had a search for lower electronic states with collinear spins, which doesn't try every magnetic order. There is no spin–orbit, zero-point or thermal term, and no vibrations were calculated. The free atom is in each method's lowest state, which needn't be the real atom's.", "search": "The learned potentials PET-MAD-S v1.6.0 and PET-OMat-S v1.0.0 (with D3) and a third one relaxed 490 random, grown and altered starts, and any that split or came within 4.3 Å of its periodic image was dropped. PBEsol at 450 eV on a 2×2 k-mesh shifted off Γ began to relax 17 of their low structures, and went on with 7, of which 3 had the full settings. A potential also chose some of the relaxations' steps, but every structure here ends on DFT's own forces (at most 0.06 eV/Å, or 0.08 in the other relaxed methods).", "definitions": "A cluster is heaped if an atom sits on top of others, or stands over 1.2 Å above one and clearly further from the slab, so an upright one counts. Any other is called flat, and can be tilted, puckered or even three-dimensional. Either may be a saddle. One under which a bond of the slab has parted counts apart, as reacted. Reactions, alloying and defects weren't searched for. But for their difference, the energies are of the lower of flat and heaped, and a positive binding is a gain.", "known_errors": "This method missed our own marks against measurements. In r²SCAN+rVV10, dimers' binding on metals had a median error of 47% (0.09 eV; always guessing the measured median gives 34%), too strong in 6 of 14, with the right sign in 10 of 11 changes over 0.1 eV. Lone atoms' binding, nearly all on metals, had a median error of 26% (0.53 eV; always guessing the measured median gives 15%), too strong in 21 of 26, with the right sign in 48 of 62 changes over 0.1 eV. Whether the flat cluster of six is the lower gave the observed wetting in 50 of 59 pairs, and wrongly said 'wets' in 9 and 'does not wet' in 0, while guessing that metals alone are wetted gets 50. No nitride, silica or passivated face was among these. A search of twice the effort from another seed, on 25 random pairs of this sort, ended over 0.1 eV lower for 8 of 129 structures and as much higher for 1 (by at most 1.2 eV, or 11% of that one's binding against free atoms). It found 6 forms that the first hadn't, and missed 3. With a denser mesh (and a metal one layer thicker) or a wider sheet, the binding per atom of 12 clusters of four against free atoms moved by at most 0.09 eV (2%). Heaped less flat moved by at most 0.11 eV (10% of its mean size), but for one case whose new search missed the lowest heap, by 2.0 eV.", "doubts": ["Some of these results are doubtful; see the notes after them."], "energies_eV": {"heaped less flat, for the whole cluster (positive if flat is lower)": {"PBEsol": 1.67, "r²SCAN+rVV10": 1.67}, "binding per atom, against lone adatoms": {"PBEsol": -0.04, "r²SCAN+rVV10": -0.29, "RPBE": -0.24}, "binding of the last atom, against a lone adatom": {"PBEsol": -0.03, "r²SCAN+rVV10": -0.41, "RPBE": -0.18}, "binding per atom, against free atoms": {"PBEsol": 4.03, "r²SCAN+rVV10": 3.95, "RPBE": 3.05}, "binding against two clusters, of 2 and 2 atoms": {"PBEsol": -0.22}}, "agreement_on_the_sign": {"heaped less flat, for the whole cluster (positive if flat is lower)": "all 2 methods agree", "binding per atom, against lone adatoms": "too close to tell, as a value is within 0.04 eV of zero"}, "changes_of_form": ["In RPBE the heaped cluster became flat.", "Of the heaped structures that PBEsol followed, 3 became flat. So the one that is given may be barely stable, or a saddle."], "structures_in_PBEsol": {"surface_cell_ang": [[11.25, 0.0], [-4.16, 10.45]], "flat": {"shape": "planar", "raised_atoms": 0, "distances_between_neighbours_ang": [2.96, 3.01, 3.36, 3.59], "each_atom's_nearest_in_the_slab_ang": ["O 2.07", "O 2.09", "O 2.09", "O 2.17, O 2.22, O 2.31"], "heights_over_the_clean_slab's_highest_atom_but_H_ang": [1.03, 1.36, 1.21, 1.15], "largest_move_of_a_slab_atom_but_H_ang": 0.25, "bader_charge_e": 3.15, "atoms'_Hirshfeld_moments_muB": [0.0, 0.0, 0.0, 0.0], "moment_of_the_cell_muB": 3.6, "work_function_eV": 4.24, "binding_within_the_cluster_lifted_off_and_frozen_eV": 7.29, "binding_of_that_frozen_cluster_to_the_slab_eV": 8.81, "distance_to_its_periodic_image_ang": 6.1, "atoms_from_its_middle_ang": ["Sn 2.32 -2.42 -0.16", "Sn -2.67 0.83 0.17", "Sn -0.18 -0.85 0.02", "Sn 0.53 2.43 -0.04"], "nearest_slab_atoms_ang": ["O 1.77 -4.21 -1.04", "O -0.85 -2.47 -1.12", "O -3.41 -0.69 -1.06", "O 0.16 4.29 -1.10", "O 2.55 2.63 -0.95", "O 0.32 1.93 -2.28", "O 1.52 -1.87 -2.37", "Ru 3.55 -1.72 -2.40", "O -1.08 -0.08 -2.37", "Ru 1.48 3.55 -2.39", "Ru 0.94 0.03 -2.38", "O -3.67 1.68 -2.33", "Ru -1.69 1.81 -2.34", "O 4.13 -3.63 -2.35", "Ru 0.39 -3.46 -2.35", "Ru -2.19 -1.66 -2.35", "O 2.86 0.14 -2.22", "Ru -4.78 0.08 -2.32"]}, "heaped": {"shape": "three-dimensional", "raised_atoms": 1, "distances_between_neighbours_ang": [2.85, 2.86, 3.23, 3.39, 3.4, 3.52], "each_atom's_nearest_in_the_slab_ang": ["O 2.15, O 2.15, O 2.21", "O 2.09", "O 2.09", "O 4.32"], "heights_over_the_clean_slab's_highest_atom_but_H_ang": [1.11, 1.22, 1.22, 3.38], "largest_move_of_a_slab_atom_but_H_ang": 0.27, "bader_charge_e": 2.51, "atoms'_Hirshfeld_moments_muB": [0.0, 0.0, 0.0, 0.0], "moment_of_the_cell_muB": 2.3, "work_function_eV": 4.23, "binding_within_the_cluster_lifted_off_and_frozen_eV": 8.56, "binding_of_that_frozen_cluster_to_the_slab_eV": 5.88, "distance_to_its_periodic_image_ang": 8.3, "atoms_from_its_middle_ang": ["Sn -1.14 -1.67 -0.62", "Sn -0.96 1.71 -0.51", "Sn 1.95 -0.26 -0.51", "Sn 0.15 0.23 1.65"], "nearest_slab_atoms_ang": ["O 0.18 3.11 -1.56", "O 2.82 1.32 -1.56", "O -0.71 -3.57 -1.52", "O -3.06 -1.98 -1.52", "O -0.87 -1.27 -2.77", "Ru -1.50 0.65 -2.93", "Ru 1.16 -1.14 -2.94", "Ru -2.00 -2.94 -2.93", "O 3.13 -1.02 -2.97", "O -2.11 2.53 -2.97", "O 0.50 0.75 -2.90", "Ru 4.19 0.59 -2.85", "Ru -1.01 4.12 -2.85"]}}, "lone_adatom": {"binding_against_the_free_atom_eV": {"PBEsol": 4.06, "r²SCAN+rVV10": 4.24, "RPBE": 3.29}, "in_PBEsol": {"each_atom's_nearest_in_the_slab_ang": ["O 2.13, O 2.13, O 2.36"], "heights_over_the_clean_slab's_highest_atom_but_H_ang": [1.19], "largest_move_of_a_slab_atom_but_H_ang": 0.19, "bader_charge_e": 1.24, "atoms'_Hirshfeld_moments_muB": [0.0], "moment_of_the_cell_muB": 5.5, "work_function_eV": 4.67}}, "free_atom's_unpaired_electrons": {"PBEsol": 2.0, "r²SCAN+rVV10": 2.0, "RPBE": 2.0}, "clean_slab_in_PBEsol": {"work_function_eV": 5.39}, "other_runs": "Those of the lone adatom, the clean slab and the other references are in this pair's record of two atoms, and each smaller cluster's in its own.", "notes_on_the_results": {"doubts": ["The program questioned the state or energy of the free atom in PBEsol (fractionally_occupied_shell).", "The clean slab is magnetic in PBEsol, r²SCAN+rVV10 and RPBE, which may be an artefact, and the energies there include whatever of that magnetism the metal quenches."]}, "run_times": ["relaxations with a learned potential, and not DFT, 5 runs (112 atoms): 2 to 26 s each on one shared H100.", "search for a cluster's structures on the learned potential PET-MAD-S v1.6.0 (112 atoms): 664 s on 8 vCPUs (Intel Xeon).", "search for a cluster's structures on the learned potential PET-OMat-S v1.0.0 (112 atoms): 715 s on 8 vCPUs (AMD EPYC).", "PBEsol points of a first look at a cluster, in the DFT code, 7 runs (112 atoms): 13 to 16 s each on one H100.", "PBEsol points of a first look at a cluster (first steps chosen on PET-OMat-S v1.0.0, corrected to them), in the DFT code, 5 runs (112 atoms): 21 to 23 s each on one H100.", "PBEsol points of a first look at a cluster (first steps chosen on PET-MAD-S v1.6.0, corrected to them), in the DFT code, 5 runs (112 atoms): 24 to 33 s each on one H100.", "PBEsol points that relax a cluster (first steps chosen on PET-MAD-S v1.6.0, corrected to them), in the DFT code, 2 runs (112 atoms): 18 to 21 s each on one H100.", "PBEsol points that relax a cluster (first steps chosen on PET-OMat-S v1.0.0, corrected to them), in the DFT code, 3 runs (112 atoms): 31 to 73 s each on one H100.", "PBEsol points that relax a cluster, in the DFT code (112 atoms): 22 s on one H100.", "PBEsol points that relax a cluster, with the search for lower states (first steps chosen on PET-OMat-S v1.0.0, corrected to them), in the DFT code (112 atoms): 80 s on one H100.", "PBEsol points that relax a cluster, with the search for lower states (first steps chosen on PET-MAD-S v1.6.0, corrected to them), in the DFT code, 2 runs (112 atoms): 64 to 70 s each on one H100.", "r²SCAN+rVV10 points that relax a cluster, with the search for lower states (first steps chosen on PET-OMat-S v1.0.0, corrected to them), in the DFT code (112 atoms): 74 s on one H100.", "RPBE points that relax a cluster, with the search for lower states (first steps chosen on PET-OMat-S v1.0.0, corrected to them), in the DFT code (112 atoms): 74 s on one H100.", "PBEsol single points of a cluster lifted off its slab, with the search for lower states, in the DFT code, 2 runs (4 atoms): 9 s each on one H100.", "r²SCAN+rVV10 points that relax a cluster, with the search for lower states (first steps chosen on PET-MAD-S v1.6.0, corrected to them), in the DFT code (112 atoms): 169 s on one H100.", "RPBE points that relax a cluster, with the search for lower states (first steps chosen on PET-MAD-S v1.6.0, corrected to them), in the DFT code (112 atoms): 159 s on one H100.", "RPBE points that relax a cluster, with the search for lower states, in the DFT code (112 atoms): 74 s on one H100."]}